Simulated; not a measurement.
{"material": "P6₃/mmc NiAs(10-10) on R-3m TlBiS₂(10-14)", "family": "metals on semiconductors and insulators", "design": {"substrate": "TlBiS2", "film": "NiAs", "fit": 1}, "method": "One abrupt interface between two stoichiometric slabs in vacuum, at 0 K, with the film strained to the substrate. Indices are on the axes of each space group's standard setting. Each crystal was relaxed beforehand in r²SCAN+rVV10 in VASP. The learned potential PET-MAD ranked its faces and endings, and with D3 chose the arrangement, and but for magnetic metals and some other magnets set the film's thinning and inner displacements and each slab's far face, which DFT holds as they are. r²SCAN+rVV10 in our DFT code (PAW, 480 eV, dipole correction) relaxed up to 6 Å on each side of the interface, and the same atoms of each slab alone, for up to three pairs of endings. The values are those of the pair with the highest work of separation less the cost of its two cuts, which is the potential's less what the bare slabs gain in DFT. Band edges are those of the unstrained bulk crystals in HSE06, plus any spin–orbit shift, lined up by the atoms' potentials in each slab's middle, and followed to the interface along any field there. The spin–orbit shifts of TlBiS₂ are HSE06's own, on that build. They're how far the whole zone's edges move, against the mean potential, when the coupling is turned on.", "check_against_measurements": {"summary": "The barriers were compared with published measurements on 249 pairs, whatever face was measured and with a pair's two barriers related by its measured gap, and were 0.45 eV off for electrons and 0.53 for holes (root mean square), with the largest misses on wide gaps. Their differences between two substrates under one metal beat predicting none, though for electrons only narrowly without the gaps of over 5 eV, but those between two metals on one substrate didn't: they were 0.44 eV off against 0.38, though 70% of those measured at 0.2 eV or more had the right sign. The works were compared with those of 62 pairs, mostly from liquid drops on ceramics or glass and then raised by 28% (the median by which the solid metals' calculated surface energies exceed their liquids' measured surface tensions), and were 0.76 J/m² too high on average, most of all on nitrides, SiC and diamond, and their differences were worse than predicting none (1.04 against 0.54 J/m²). The dipole is unchecked. Where two metals' barriers were calculated to differ by 0.65 eV or more, the measured difference was typically a third of that, so a ranking of metals is the calculation's, and may not hold in real contacts. The 25 electron barriers that were calculated at 0.6 eV or less, with 1.5 eV or more for holes, were 0.5 eV too low on average. About a fifth of the library was added after this comparison: most of its magnets, ordered alloys and semimetals, every crystal of over 24 atoms, and those with Pr, Nd or a noble gas. Eleven electron barriers with those metals, seven of them Cr's, were then 0.77 eV off, or 0.43 without Cr on BN, which was 2.2 eV too low. Three more were stopped unfinished.", "properties": {"electron barrier": {"bar": "missed, with an error in a change of substrate of 0.63 eV, against a bar of 0.40 and 1.31 for predicting no change", "least_change_taken_as_resolved": "0.65 eV"}, "hole barrier": {"bar": "missed, with an error in a change of substrate of 0.80 eV, against a bar of 0.40 and 1.71 for predicting no change", "least_change_taken_as_resolved": "0.8 eV"}}, "failed": {"a barrier's change between two metals on one substrate": "an error of 0.44 eV, against a bar of 0.40 and 0.38 for predicting no change", "work of separation": "an error in a change of 1.04 J/m², against a bar of 0.45 and 0.54 for predicting no change"}}, "known_limit": "Against measurements of liquid metals on crystals with a gap, this method's works of separation did worse than predicting no change. They are those of ideal, clean faces, and can be many times the measured ones, above all on diamond, SiC and nitrides. Our DFT code often warns that a k-mesh, which is shifted off Γ, lacks the crystal's symmetry. For 107 bulk crystals with that warning, the HSE06 gaps were within 0.1 eV of VASP's. Its effect on the slabs is untested.", "warnings": ["Nothing tests how far the two crystals would react in time, or whether this interface could be grown. Other faces, endings or oxygen contents can give very different values."], "caution": "Some of these results are doubtful; see the notes after them.", "substrate": {"formula": "TlBiS2", "space_group": "R-3m", "lattice_lengths_A": [4.101, 4.101, 22.053], "face": "(10-14)", "cells_in_the_ending": 1, "outer_planes_before_relaxing": "TlBiS₂, TlBiS₂ at 3.1 Å", "on_the_relaxed_bare_face": "each element's outermost atom lies at a depth of 0.0 Å for Tl, 0.1 Å for S and 0.2 Å for Bi", "hse06_gap_eV": 0.23, "r2scan_rvv10_gap_without_spin_orbit_coupling_eV": 0.58, "spin_orbit_coupling_included": true, "bare_ionisation_energy_eV": 4.53, "bare_electron_affinity_eV": 4.3}, "film": {"formula": "NiAs", "space_group": "P6_3/mmc", "lattice_lengths_A": [3.593, 3.593, 4.999], "face": "(10-10)", "cells_in_the_ending": 1, "outer_planes_before_relaxing": "As, Ni₂ at 1.0 Å, As at 2.1 Å", "on_the_relaxed_bare_face": "each element's outermost atom lies at a depth of 0.0 Å for As and 1.1 Å for Ni", "note": "The lattice lengths are the unstrained crystal's, and the bare levels the strained film's.", "bare_work_function_eV": 5.02}, "fit": "6 cells of NiAs(10-10) on 3 of TlBiS₂(10-14), with [2-42-3] along [20-2-1], in 107.6 Å² and 192 atoms; the film is strained by +0.7% and −0.9% in the plane and +0.2% along its normal", "values": {"electron_barrier_eV": 0.06, "hole_barrier_eV": 0.18, "work_of_separation_J_per_m2": 0.54, "shortest_distance_across_A": 2.27, "interface_dipole_eV": 0.67}, "standard_errors": {"electron_barrier_eV": 0.2, "hole_barrier_eV": 0.2, "interface_dipole_eV": 0.2}, "definitions": {"electron_barrier_eV": "The substrate's conduction edge less the Fermi level.", "hole_barrier_eV": "The Fermi level less the substrate's valence edge.", "work_of_separation_J_per_m2": "The energy to part the interface into two relaxed slabs, with the film still strained.", "shortest_distance_across_A": "The shortest distance between an atom of the substrate and one of the film.", "interface_dipole_eV": "How far joining raises the film's levels against the substrate's, from where a common vacuum level puts them.", "standard_errors": "Rough allowances for tied endings, a field in a slab, charge in r²SCAN's bands or a semimetal's gap on the k-mesh. They aren't statistical, and leave out the method's own error."}, "search": ["the learned potential PET-MAD, with D3's dispersion, relaxed 32 placings, and has a work of separation of 0.62 J/m² for this one", "TlBiS₂ ends, before relaxing and in one cell of its face, in TlBiS₂, TlBiS₂ at 3.1 Å", "NiAs ends, before relaxing and in one cell of its face, in As, Ni₂ at 1.0 Å, As at 2.1 Å"], "other_endings": [], "bonding": "shortest distance across 2.27 Å (As–S, the film's atom first); contacts within 1.17 times their covalent radii and 0.7 Å of both atoms' shortest: As–S 0.9 per nm² at 2.27 Å, As–Bi 1.9 per nm² at 2.97–3.08 Å, As–Tl 0.9 per nm² at 3.04 Å", "structure": {"cell_A": [[0.0, 8.744, 0.0], [-12.302, 0.0, 0.0], [0.0, 0.0, 48.0]], "symbols": "S Tl Bi S S Tl Bi S S Tl Bi S S Tl Bi S S Tl Bi S S Tl Bi S S Tl Bi S S Tl Bi S S Tl Bi S S Tl Bi S S Tl Bi S S Tl Bi S S Tl Bi S S Tl Bi S S Tl Bi S S Tl Bi S S Tl Bi S S Tl Bi S S Tl Bi S S Tl Bi S S Tl Bi S S Tl Bi S S Tl Bi S S Tl Bi S As Ni Ni As As Ni Ni As As Ni Ni As As Ni Ni As As Ni Ni As As Ni Ni As As Ni Ni As As Ni Ni As As Ni Ni As As Ni Ni As As Ni Ni As As Ni Ni As As Ni Ni As As Ni Ni As As Ni Ni As As Ni Ni As As Ni Ni As As Ni Ni As As Ni Ni As As Ni Ni As As Ni Ni As As Ni Ni As As Ni Ni As As Ni Ni As", "substrate_atoms": 96, "positions_from_the_learned_potential_A": [[-8.2, 6.5, 6.73], [-6.15, 4.0, 6.52], [-6.15, 8.3, 6.84], [-4.1, 1.66, 6.9], [-6.15, 8.42, 9.43], [-4.09, 6.01, 9.7], [-4.1, 1.71, 9.57], [-6.14, 3.6, 9.75], [-8.2, 1.54, 12.54], [-6.15, 7.87, 12.69], [-6.15, 3.5, 12.69], [-4.1, 5.46, 12.83], [-6.15, 3.46, 15.53], [-4.1, 1.05, 15.67], [-4.1, 5.42, 15.67], [-6.15, 7.38, 15.82], [-8.2, 5.39, 18.51], [-6.15, 2.98, 18.66], [-6.15, 7.35, 18.66], [-4.1, 0.56, 18.8], [-6.15, 7.31, 21.5], [-4.1, 4.9, 21.64], [-4.1, 0.53, 21.64], [-6.15, 2.49, 21.79], [-8.22, 0.5, 24.52], [-6.18, 6.77, 24.64], [-6.18, 2.43, 24.69], [-4.11, 4.42, 24.85], [-6.08, 2.39, 27.4], [-8.17, 0.03, 27.74], [-8.27, 4.55, 27.62], [-6.15, 6.32, 27.58], [-4.1, 6.5, 6.73], [-2.05, 4.0, 6.52], [-2.05, 8.3, 6.84], [-0.0, 1.66, 6.9], [-2.05, 8.42, 9.43], [-12.29, 6.01, 9.7], [-12.3, 1.71, 9.57], [-2.04, 3.6, 9.75], [-4.1, 1.54, 12.54], [-2.05, 7.87, 12.69], [-2.05, 3.5, 12.69], [-0.0, 5.46, 12.83], [-2.05, 3.46, 15.53], [-0.0, 1.05, 15.67], [-0.0, 5.42, 15.67], [-2.05, 7.38, 15.82], [-4.1, 5.39, 18.51], [-2.05, 2.98, 18.66], [-2.05, 7.35, 18.66], [-0.0, 0.56, 18.8], [-2.05, 7.31, 21.5], [-0.0, 4.9, 21.64], [-0.0, 0.53, 21.64], [-2.05, 2.49, 21.79], [-4.14, 0.49, 24.46], [-2.04, 6.9, 24.74], [-2.06, 2.44, 24.71], [-0.07, 4.42, 24.71], [-2.04, 2.43, 27.42], [-4.1, 8.73, 27.53], [-4.27, 4.35, 27.66], [-1.94, 6.37, 28.1], [-0.0, 6.5, 6.73], [-10.25, 4.0, 6.52], [-10.26, 8.3, 6.84], [-8.2, 1.66, 6.9], [-10.25, 8.42, 9.43], [-8.19, 6.01, 9.7], [-8.2, 1.71, 9.57], [-10.24, 3.6, 9.75], [-12.3, 1.54, 12.54], [-10.25, 7.87, 12.69], [-10.25, 3.5, 12.69], [-8.2, 5.46, 12.83], [-10.25, 3.46, 15.53], [-8.2, 1.05, 15.67], [-8.2, 5.42, 15.67], [-10.25, 7.38, 15.82], [-12.3, 5.39, 18.51], [-10.25, 2.98, 18.66], [-10.25, 7.35, 18.66], [-8.2, 0.56, 18.8], [-10.25, 7.31, 21.5], [-8.2, 4.9, 21.64], [-8.2, 0.53, 21.64], [-10.25, 2.49, 21.79], [-0.01, 0.48, 24.51], [-10.29, 6.82, 24.68], [-10.29, 2.42, 24.67], [-8.22, 4.43, 24.94], [-10.28, 2.43, 27.38], [-0.02, 0.31, 28.35], [-12.21, 4.34, 27.53], [-10.23, 6.33, 27.63], [-8.74, 3.77, 41.48], [-10.75, 4.52, 40.42], [-8.78, 5.94, 40.42], [-8.74, 8.14, 39.61], [-9.76, 5.23, 38.43], [-11.82, 5.96, 37.46], [-9.76, 7.42, 37.46], [-7.71, 6.69, 36.42], [-8.74, 3.77, 35.4], [-10.77, 4.49, 34.35], [-8.75, 5.97, 34.39], [-8.72, 8.15, 33.39], [-9.65, 5.3, 32.2], [-9.83, 3.1, 31.39], [-7.6, 4.4, 31.35], [-7.84, 6.56, 30.32], [-2.59, 3.77, 41.48], [-4.6, 4.52, 40.42], [-2.63, 5.94, 40.42], [-2.59, 8.14, 39.61], [-3.61, 5.23, 38.43], [-5.67, 5.96, 37.46], [-3.6, 7.42, 37.46], [-1.56, 6.69, 36.42], [-2.59, 3.77, 35.4], [-4.64, 4.51, 34.38], [-2.59, 5.96, 34.35], [-2.56, 8.16, 33.39], [-3.72, 5.17, 32.23], [-3.58, 2.94, 31.42], [-1.57, 4.52, 31.44], [-1.58, 6.64, 30.33], [-10.79, 6.68, 41.48], [-0.5, 7.44, 40.42], [-10.83, 0.11, 40.42], [-10.79, 2.32, 39.61], [-11.81, 8.14, 38.43], [-1.57, 0.13, 37.46], [-11.81, 1.59, 37.46], [-9.76, 0.86, 36.42], [-10.79, 6.69, 35.4], [-0.53, 7.42, 34.4], [-10.8, 0.12, 34.33], [-10.79, 2.31, 33.38], [-11.89, 8.08, 32.25], [-11.79, 5.87, 31.37], [-9.8, 7.53, 31.41], [-9.62, 0.93, 30.34], [-4.64, 6.68, 41.48], [-6.65, 7.44, 40.42], [-4.68, 0.11, 40.42], [-4.64, 2.32, 39.61], [-5.66, 8.14, 38.43], [-7.72, 0.13, 37.46], [-5.66, 1.59, 37.46], [-3.61, 0.86, 36.42], [-4.64, 6.69, 35.4], [-6.67, 7.41, 34.34], [-4.63, 0.12, 34.39], [-4.65, 2.32, 33.41], [-5.54, 8.26, 32.24], [-5.78, 6.07, 31.45], [-3.57, 7.38, 31.41], [-3.7, 0.8, 30.35], [-0.54, 0.86, 41.48], [-2.55, 1.61, 40.42], [-0.58, 3.02, 40.42], [-0.54, 5.23, 39.61], [-1.56, 2.31, 38.43], [-3.62, 3.04, 37.46], [-1.55, 4.5, 37.46], [-11.81, 3.77, 36.42], [-0.54, 0.86, 35.4], [-2.58, 1.59, 34.36], [-0.54, 3.04, 34.38], [-0.51, 5.24, 33.4], [-1.49, 2.31, 32.24], [-1.62, 0.15, 31.32], [-11.74, 1.5, 31.37], [-11.91, 3.71, 30.35], [-6.69, 0.86, 41.48], [-8.7, 1.61, 40.42], [-6.73, 3.02, 40.42], [-6.69, 5.23, 39.61], [-7.71, 2.31, 38.43], [-9.77, 3.04, 37.46], [-7.71, 4.5, 37.46], [-5.66, 3.77, 36.42], [-6.69, 0.86, 35.4], [-8.74, 1.59, 34.38], [-6.7, 3.04, 34.37], [-6.73, 5.21, 33.4], [-7.83, 2.2, 32.22], [-7.65, 8.72, 31.39], [-5.7, 1.72, 31.38], [-5.48, 3.91, 30.36]], "relaxed_positions_A": [[-8.2, 6.5, 6.73], [-6.15, 4.0, 6.52], [-6.15, 8.3, 6.84], [-4.1, 1.66, 6.9], [-6.15, 8.42, 9.43], [-4.09, 6.01, 9.7], [-4.1, 1.71, 9.57], [-6.14, 3.6, 9.75], [-8.2, 1.54, 12.54], [-6.15, 7.87, 12.69], [-6.15, 3.5, 12.69], [-4.1, 5.46, 12.83], [-6.15, 3.46, 15.53], [-4.1, 1.05, 15.67], [-4.1, 5.42, 15.67], [-6.15, 7.38, 15.82], [-8.2, 5.39, 18.51], [-6.15, 2.98, 18.66], [-6.15, 7.35, 18.66], [-4.1, 0.56, 18.8], [-6.15, 7.31, 21.5], [-4.1, 4.9, 21.64], [-4.1, 0.53, 21.64], [-6.15, 2.49, 21.79], [-8.19, 0.49, 24.54], [-6.16, 6.75, 24.62], [-6.15, 2.41, 24.67], [-4.07, 4.4, 24.89], [-6.09, 2.34, 27.42], [-8.18, -0.03, 27.65], [-8.26, 4.48, 27.67], [-6.17, 6.25, 27.59], [-4.1, 6.5, 6.73], [-2.05, 4.0, 6.52], [-2.05, 8.3, 6.84], [-0.0, 1.66, 6.9], [-2.05, 8.42, 9.43], [-12.29, 6.01, 9.7], [-12.3, 1.71, 9.57], [-2.04, 3.6, 9.75], [-4.1, 1.54, 12.54], [-2.05, 7.87, 12.69], [-2.05, 3.5, 12.69], [0.0, 5.46, 12.83], [-2.05, 3.46, 15.53], [0.0, 1.05, 15.67], [0.0, 5.42, 15.67], [-2.05, 7.38, 15.82], [-4.1, 5.39, 18.51], [-2.05, 2.98, 18.66], [-2.05, 7.35, 18.66], [0.0, 0.56, 18.8], [-2.05, 7.31, 21.5], [0.0, 4.9, 21.64], [0.0, 0.53, 21.64], [-2.05, 2.49, 21.79], [-4.1, 0.46, 24.47], [-2.02, 6.89, 24.67], [-2.02, 2.39, 24.7], [-0.02, 4.4, 24.75], [-2.04, 2.37, 27.43], [-4.13, 8.67, 27.5], [-4.24, 4.27, 27.59], [-1.95, 6.36, 28.12], [-0.0, 6.5, 6.73], [-10.25, 4.0, 6.52], [-10.26, 8.3, 6.84], [-8.2, 1.66, 6.9], [-10.25, 8.42, 9.43], [-8.19, 6.01, 9.7], [-8.2, 1.71, 9.57], [-10.24, 3.6, 9.75], [-12.3, 1.54, 12.54], [-10.25, 7.87, 12.69], [-10.25, 3.5, 12.69], [-8.2, 5.46, 12.83], [-10.25, 3.46, 15.53], [-8.2, 1.05, 15.67], [-8.2, 5.42, 15.67], [-10.25, 7.38, 15.82], [-12.3, 5.39, 18.51], [-10.25, 2.98, 18.66], [-10.25, 7.35, 18.66], [-8.2, 0.56, 18.8], [-10.25, 7.31, 21.5], [-8.2, 4.9, 21.64], [-8.2, 0.53, 21.64], [-10.25, 2.49, 21.79], [0.01, 0.46, 24.53], [-10.26, 6.8, 24.68], [-10.26, 2.39, 24.65], [-8.2, 4.36, 24.96], [-10.29, 2.39, 27.38], [-0.03, 0.29, 28.36], [-12.2, 4.33, 27.52], [-10.24, 6.28, 27.66], [-8.75, 3.72, 41.52], [-10.76, 4.47, 40.45], [-8.79, 5.89, 40.45], [-8.75, 8.1, 39.65], [-9.77, 5.18, 38.46], [-11.83, 5.91, 37.49], [-9.77, 7.37, 37.49], [-7.72, 6.64, 36.45], [-8.75, 3.72, 35.43], [-10.78, 4.44, 34.4], [-8.76, 5.91, 34.43], [-8.75, 8.09, 33.43], [-9.69, 5.21, 32.23], [-9.84, 3.02, 31.42], [-7.59, 4.31, 31.37], [-7.89, 6.47, 30.35], [-2.6, 3.72, 41.52], [-4.61, 4.47, 40.45], [-2.64, 5.89, 40.45], [-2.6, 8.1, 39.65], [-3.62, 5.18, 38.46], [-5.68, 5.91, 37.49], [-3.61, 7.37, 37.49], [-1.57, 6.64, 36.45], [-2.6, 3.72, 35.43], [-4.65, 4.47, 34.42], [-2.59, 5.92, 34.39], [-2.57, 8.11, 33.42], [-3.71, 5.17, 32.24], [-3.62, 2.92, 31.42], [-1.59, 4.48, 31.46], [-1.58, 6.61, 30.35], [-10.8, 6.64, 41.52], [-0.51, 7.39, 40.45], [-10.84, 0.06, 40.45], [-10.8, 2.27, 39.65], [-11.82, 8.1, 38.46], [-1.58, 0.08, 37.49], [-11.82, 1.54, 37.49], [-9.77, 0.81, 36.45], [-10.8, 6.64, 35.43], [-0.55, 7.36, 34.44], [-10.82, 0.07, 34.37], [-10.83, 2.24, 33.41], [-11.87, 8.05, 32.27], [-11.8, 5.83, 31.39], [-9.77, 7.44, 31.45], [-9.62, 0.86, 30.38], [-4.65, 6.64, 41.52], [-6.66, 7.39, 40.45], [-4.69, 0.06, 40.45], [-4.65, 2.27, 39.65], [-5.67, 8.1, 38.46], [-7.73, 0.08, 37.49], [-5.66, 1.54, 37.49], [-3.62, 0.81, 36.45], [-4.65, 6.64, 35.43], [-6.68, 7.36, 34.38], [-4.64, 0.1, 34.43], [-4.63, 2.29, 33.43], [-5.54, 8.25, 32.28], [-5.81, 6.06, 31.47], [-3.59, 7.38, 31.42], [-3.71, 0.8, 30.38], [-0.55, 0.81, 41.52], [-2.56, 1.56, 40.45], [-0.58, 2.97, 40.45], [-0.55, 5.18, 39.65], [-1.57, 2.27, 38.46], [-3.63, 2.99, 37.49], [-1.56, 4.46, 37.49], [-11.82, 3.72, 36.45], [-0.55, 0.81, 35.43], [-2.58, 1.54, 34.41], [-0.55, 3.0, 34.41], [-0.52, 5.19, 33.42], [-1.52, 2.27, 32.25], [-1.63, 0.1, 31.35], [-11.76, 1.47, 31.37], [-11.92, 3.65, 30.39], [-6.7, 0.81, 41.52], [-8.71, 1.56, 40.45], [-6.74, 2.97, 40.45], [-6.7, 5.18, 39.65], [-7.72, 2.27, 38.46], [-9.78, 2.99, 37.49], [-7.72, 4.46, 37.49], [-5.67, 3.72, 36.45], [-6.7, 0.81, 35.43], [-8.76, 1.54, 34.42], [-6.7, 2.98, 34.4], [-6.73, 5.16, 33.42], [-7.86, 2.13, 32.26], [-7.64, 8.64, 31.41], [-5.75, 1.72, 31.43], [-5.5, 3.91, 30.38]], "largest_force_eV_per_A": 0.052}, "notes_on_the_results": {"warnings": ["Spin–orbit coupling may close or invert TlBiS₂'s gap, so its edges may be out by a few tenths of an eV.", "The Fermi level has reached r²SCAN's own valence band, whose carriers hold it back, so the barriers are less sure. The edges are read just behind the relaxed atoms.", "The comparison with measurements had no search of the whole zone, and took every spin–orbit shift from r²SCAN, so it doesn't test how the edges of TlBiS₂ are found here."]}, "run_times": ["structure search with the learned potential PET-MAD and D3 (192 atoms): 247 s on 16 vCPUs (Intel Xeon).", "r²SCAN+rVV10 potentials and edges of a bulk crystal in our DFT code (4 atoms): 7 s on 16 vCPUs (Intel Xeon).", "HSE06 band edges of a bulk crystal in our DFT code (4 atoms): 9 s on 16 vCPUs (Intel Xeon).", "r²SCAN+rVV10 relaxation of a slab in our DFT code, 3 runs (96 to 192 atoms): 123 to 1,747 s each on 16 vCPUs (Intel Xeon).", "r²SCAN+rVV10 single point of a slab in our DFT code (192 atoms): 519 s on 60 vCPUs (Intel Xeon).", "r²SCAN+rVV10 single point of a slab in our DFT code, 2 runs (96 atoms): 204 to 273 s each on 16 vCPUs (Intel Xeon).", "HSE06 band edges of TlBiS₂, at listed points and over the zone, in our DFT code (4 atoms): 13 s on 16 vCPUs (AMD EPYC).", "HSE06 band edges of TlBiS₂ over the zone, without and with spin–orbit coupling, each started from r²SCAN, in our DFT code (4 atoms): 46 s on 16 vCPUs (Intel Xeon)."]}